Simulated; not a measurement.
{"property": "nucleation of a metal on a surface: a small cluster, flat against heaped", "metal": "Zn", "atoms": 3, "substrate": "bare rutile TiO₂(110)", "series": ["Zn clusters on bare rutile TiO₂(110), by the number of atoms", "Clusters of 3 atoms on bare rutile TiO₂(110), by the metal", "Clusters of 3 Zn atoms, by the substrate"], "slab": "The slab was cut from the bulk crystal, with 3 trilayers, of which the lowest is held. Its back has split water, which stands in for the crystal below. Its cell has 126 atoms. Binding on this face swings with the number of layers. The slab's highest filled level lies in its lower half, about 0.3 eV inside the upper half's gap.", "method": "Plane-wave PAW DFT, with a dipole correction, a 2×2 k-mesh and 0.03 eV of Gaussian smearing, from which the energies are extrapolated to none. r²SCAN+rVV10 (cutoff 570 eV) chose the structures. PBEsol (510 eV) and rev-vdW-DF2 (510 eV) relaxed those again wherever they give a value, with no wider search. All are on r²SCAN+rVV10's lattice. In the DFT code each final energy had a search for lower electronic states with collinear spins, which doesn't try every magnetic order. There is no spin–orbit, zero-point or thermal term, and no vibrations were calculated. The free atom is in each method's lowest state, which needn't be the real atom's.", "search": "The learned potentials PET-MAD-S v1.6.0 and PET-OMat-S v1.0.0 (with D3) and a third one relaxed 370 random, grown and altered starts, and any that split or came within 4.3 Å of its periodic image was dropped. r²SCAN+rVV10 at 450 eV on a 1×1 k-mesh shifted off Γ began to relax 17 of their low structures, and went on with 6, of which 3 had the full settings. A potential also chose some of the relaxations' steps, but every structure here ends on DFT's own forces (at most 0.06 eV/Å, or 0.08 in the other relaxed methods).", "definitions": "A cluster is heaped if an atom sits on top of others, or stands over 1.2 Å above one and clearly further from the slab, so an upright one counts. Any other is called flat, and can be tilted, puckered or even three-dimensional. Either may be a saddle. One under which a bond of the slab has parted counts apart, as reacted. Reactions, alloying and defects weren't searched for. But for their difference, the energies are of the lower of flat and heaped, and a positive binding is a gain.", "known_errors": "This method missed our own marks against measurements. In r²SCAN+rVV10, dimers' binding on metals had a median error of 47% (0.09 eV; always guessing the measured median gives 34%), too strong in 6 of 14, with the right sign in 10 of 11 changes over 0.1 eV. Lone atoms' binding, nearly all on metals, had a median error of 26% (0.53 eV; always guessing the measured median gives 15%), too strong in 21 of 26, with the right sign in 48 of 62 changes over 0.1 eV. Whether the flat cluster of six is the lower gave the observed wetting in 50 of 59 pairs, and wrongly said 'wets' in 9 and 'does not wet' in 0, while guessing that metals alone are wetted gets 50. No nitride, silica or passivated face was among these. A search of twice the effort from another seed, on 25 random pairs of this sort, ended over 0.1 eV lower for 8 of 129 structures and as much higher for 1 (by at most 1.2 eV, or 11% of that one's binding against free atoms). It found 6 forms that the first hadn't, and missed 3. With a denser mesh (and a metal one layer thicker) or a wider sheet, the binding per atom of 12 clusters of four against free atoms moved by at most 0.09 eV (2%). Heaped less flat moved by at most 0.11 eV (10% of its mean size), but for one case whose new search missed the lowest heap, by 2.0 eV.", "doubts": ["Some of these results are doubtful; see the notes after them."], "note": "Its flat form's atoms differ in height by 0.8 Å, so that form isn't a level layer.", "energies_eV": {"heaped less flat, for the whole cluster (positive if flat is lower)": {"r²SCAN+rVV10": 1.55, "PBEsol": 1.41, "rev-vdW-DF2": 1.19}, "binding per atom, against lone adatoms": {"r²SCAN+rVV10": 0.72, "PBEsol": 0.71, "rev-vdW-DF2": 0.41}, "binding of the last atom, against a lone adatom": {"r²SCAN+rVV10": 1.14, "PBEsol": 1.08, "rev-vdW-DF2": 0.86}, "energy per atom over the bulk metal": {"r²SCAN+rVV10": 0.58, "PBEsol": 0.62, "rev-vdW-DF2": 0.4}, "binding per atom, against free atoms": {"r²SCAN+rVV10": 1.11, "PBEsol": 0.97, "rev-vdW-DF2": 0.7}}, "agreement_on_the_sign": {"heaped less flat, for the whole cluster (positive if flat is lower)": "all 3 methods agree", "binding per atom, against lone adatoms": "all 3 methods agree"}, "structures_in_r²SCAN+rVV10": {"surface_cell_ang": [[10.97, 0.0], [3.31, 10.46]], "flat": {"shape": "planar", "raised_atoms": 0, "distances_between_neighbours_ang": [2.37, 2.37], "each_atom's_nearest_in_the_slab_ang": ["O 2.04, O 2.04", "O 3.36", "O 2.04, O 2.04"], "heights_over_the_clean_slab's_highest_atom_but_H_ang": [1.16, 2.01, 1.16], "largest_move_of_a_slab_atom_but_H_ang": 0.34, "bader_charge_e": 1.48, "atoms'_Hirshfeld_moments_muB": [0.0, 0.0, 0.0], "moment_of_the_cell_muB": -0.5, "work_function_eV": 4.05, "binding_within_the_cluster_lifted_off_and_frozen_eV": -0.18, "binding_of_that_frozen_cluster_to_the_slab_eV": 3.51, "distance_to_its_periodic_image_ang": 8.5, "atoms_from_its_middle_ang": ["Zn -1.30 1.78 -0.28", "Zn 0.00 0.00 0.57", "Zn 1.30 -1.78 -0.28"], "nearest_slab_atoms_ang": ["O -0.76 3.39 -1.41", "O 3.01 -1.75 -1.41", "O 0.76 -3.40 -1.41", "O -3.01 1.75 -1.41", "O -0.73 0.99 -2.57", "O 0.73 -0.99 -2.57", "Ti 1.97 -2.69 -2.83", "Ti -1.97 2.69 -2.83"]}, "heaped": {"shape": "planar", "raised_atoms": 1, "distances_between_neighbours_ang": [2.48, 2.53], "each_atom's_nearest_in_the_slab_ang": ["O 2.03, O 2.05, O 2.17", "O 2.05", "O 3.17, O 3.33"], "heights_over_the_clean_slab's_highest_atom_but_H_ang": [0.88, 1.06, 2.95], "largest_move_of_a_slab_atom_but_H_ang": 0.37, "bader_charge_e": 1.43, "atoms'_Hirshfeld_moments_muB": [0.0, 0.0, 0.0], "moment_of_the_cell_muB": 1.2, "work_function_eV": 3.83, "binding_within_the_cluster_lifted_off_and_frozen_eV": 0.09, "binding_of_that_frozen_cluster_to_the_slab_eV": 1.69, "distance_to_its_periodic_image_ang": 9.2, "atoms_from_its_middle_ang": ["Zn 0.15 -0.32 -0.75", "Zn -1.31 1.67 -0.57", "Zn 1.16 -1.35 1.32"], "nearest_slab_atoms_ang": ["O -0.22 -2.12 -1.61", "O -1.64 2.15 -2.54", "O 2.01 -0.49 -1.61", "O -0.21 0.20 -2.82", "Ti 1.05 -1.52 -3.04", "Ti -2.17 0.27 -3.11", "Ti 0.31 2.09 -3.11", "O -4.03 2.92 -1.59", "O -1.66 4.66 -1.59"]}}, "lone_adatom": {"binding_against_the_free_atom_eV": {"r²SCAN+rVV10": 0.39, "PBEsol": 0.25, "rev-vdW-DF2": 0.29}, "in_r²SCAN+rVV10": {"each_atom's_nearest_in_the_slab_ang": ["O 2.15"], "heights_over_the_clean_slab's_highest_atom_but_H_ang": [1.09], "largest_move_of_a_slab_atom_but_H_ang": 0.14, "bader_charge_e": 0.27, "atoms'_Hirshfeld_moments_muB": [0.0], "moment_of_the_cell_muB": 0.0, "highest_filled_and_lowest_empty_level_on_the_mesh_from_the_vacuum_eV": [-5.94, -5.07]}}, "free_atom's_unpaired_electrons": {"r²SCAN+rVV10": 0.0, "PBEsol": 0.0, "rev-vdW-DF2": 0.0, "HSE06+D3(BJ)": 0.0}, "bulk_metal_cohesive_energy_eV": {"r²SCAN+rVV10": 1.69, "PBEsol": 1.58, "rev-vdW-DF2": 1.1}, "clean_slab_in_r²SCAN+rVV10": {"band_edges_from_the_vacuum_on_a_2x2_mesh_through_Gamma_eV": [-7.53, -5.3]}, "other_runs": "Those of the lone adatom, the clean slab and the other references are in this pair's record of two atoms, and each smaller cluster's in its own.", "notes_on_the_results": {"doubts": ["The program questioned the state or energy of the heaped cluster of 2 in HSE06+D3(BJ) (excitonic_instability)."]}, "run_times": ["relaxations with a learned potential, and not DFT, 4 runs (129 atoms): 1 to 22 s each on one shared H100.", "search for a cluster's structures on the learned potential PET-MAD-S v1.6.0 (129 atoms): 644 s on 8 vCPUs (Intel Xeon).", "search for a cluster's structures on the learned potential PET-OMat-S v1.0.0 (129 atoms): 900 s on 8 vCPUs (AMD EPYC).", "r²SCAN+rVV10 points of a first look at a cluster, in the DFT code, 8 runs (129 atoms): 12 to 15 s each on one H100.", "r²SCAN+rVV10 points of a first look at a cluster (first steps chosen on PET-MAD-S v1.6.0, corrected to them), in the DFT code, 4 runs (129 atoms): 23 to 30 s each on one H100.", "r²SCAN+rVV10 points of a first look at a cluster (first steps chosen on PET-OMat-S v1.0.0, corrected to them), in the DFT code, 5 runs (129 atoms): 21 to 28 s each on one H100.", "r²SCAN+rVV10 points that relax a cluster (first steps chosen on PET-OMat-S v1.0.0, corrected to them), in the DFT code, 3 runs (129 atoms): 16 to 46 s each on one H100.", "r²SCAN+rVV10 points that relax a cluster (first steps chosen on PET-MAD-S v1.6.0, corrected to them), in the DFT code, 2 runs (129 atoms): 23 to 27 s each on one H100.", "r²SCAN+rVV10 points that relax a cluster, in the DFT code (129 atoms): 61 s on one H100.", "r²SCAN+rVV10 points that relax a cluster, with the search for lower states (first steps chosen on PET-OMat-S v1.0.0, corrected to them), in the DFT code (129 atoms): 60 s on one H100.", "r²SCAN+rVV10 points that relax a cluster, with the search for lower states (first steps chosen on PET-MAD-S v1.6.0, corrected to them), in the DFT code, 2 runs (129 atoms): 83 to 172 s each on one H100.", "r²SCAN+rVV10 points that relax a cluster, with the search for lower states, in the DFT code (129 atoms): 47 s on one H100.", "PBEsol points that relax a cluster, with the search for lower states (first steps chosen on PET-OMat-S v1.0.0, corrected to them), in the DFT code (129 atoms): 44 s on one H100.", "rev-vdW-DF2 points that relax a cluster, with the search for lower states (first steps chosen on PET-OMat-S v1.0.0, corrected to them), in the DFT code (129 atoms): 49 s on one H100.", "r²SCAN+rVV10 single points of a cluster lifted off its slab, with the search for lower states, in the DFT code, 2 runs (3 atoms): 10 s each on one H100.", "PBEsol points that relax a cluster, with the search for lower states (first steps chosen on PET-MAD-S v1.6.0, corrected to them), in the DFT code (129 atoms): 68 s on one H100.", "rev-vdW-DF2 points that relax a cluster, with the search for lower states (first steps chosen on PET-MAD-S v1.6.0, corrected to them), in the DFT code (129 atoms): 56 s on one H100."]}